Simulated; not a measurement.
{"material": "I-42d CdSnAs₂(110) on R-3c AlF₃(11-20)", "family": "junctions of semiconductors and insulators", "design": {"substrate": "AlF3", "film": "CdSnAs2", "fit": 1}, "method": "One abrupt interface between two stoichiometric slabs in vacuum, at 0 K, with the film strained to the substrate. Indices are on the axes of each space group's standard setting. Each crystal was relaxed beforehand in r²SCAN+rVV10 in VASP. The learned potential PET-MAD ranked its faces and endings, and with D3 chose the arrangement, and but for magnetic metals and some other magnets set the film's thinning and inner displacements and each slab's far face, which DFT holds as they are. r²SCAN+rVV10 in our DFT code (PAW, 480 eV, dipole correction) relaxed up to 6 Å on each side of the interface, and the same atoms of each slab alone, for up to three pairs of endings. The values are those of the pair with the highest work of separation less the cost of its two cuts, which is the potential's less what the bare slabs gain in DFT. A further search with PET-MAD and D3 then tried the film's other turns and mirror images, with the endings that had ranked first. The best placing of each was relaxed in the same way. They're ranked against single points of the first search's leading pair on that build, whose relaxed bare substrate they use where they share it. Another orientation is ranked by its joined cell's energy, as far as that holds with and without the change in the bare film's. A lead of under 0.05 J/m² counts as a tie, or under 0.2 where a cell has rearranged. Band edges are those of the unstrained bulk crystals in HSE06, plus any spin–orbit shift, lined up by the atoms' potentials in each slab's middle, and followed to the interface along any field there. The spin–orbit shifts of CdSnAs₂ are HSE06's own, on that build. They're how far the whole zone's edges move, against the mean potential, when the coupling is turned on.", "check_against_measurements": {"summary": "The valence offsets were compared with published measurements on 103 pairs, whatever face was measured, and the conduction offsets on 40, many of them derived from measured gaps. They were 0.91 and 0.93 eV off (root mean square). Half of the valence offsets were within 0.38 eV, but 19 missed by over 1 eV, and the worst by 3.9 eV. Sorted afterwards, those with a face that is said to be made neutral by a partly filled plane, or with a warning of a field, did no better than predicting no change, and those with a gap of over 6 eV were about 1.2 eV off. The work and the dipole are unchecked. About a fifth of the library was added after this comparison: most of its magnets, ordered alloys and semimetals, every crystal of over 24 atoms, and those with Pr, Nd or a noble gas.", "properties": {"valence offset": {"bar": "missed, with a mean error in a change of 0.92 eV, against a bar of 0.35 and 1.76 for predicting no change", "least_change_taken_as_resolved": "0.95 eV"}, "conduction offset": {"bar": "missed, with a mean error in a change of 0.70 eV, against a bar of 0.35 and 1.42 for predicting no change", "least_change_taken_as_resolved": "0.95 eV"}}}, "known_limit": "Our DFT code often warns that a k-mesh, which is shifted off Γ, lacks the crystal's symmetry. For 107 bulk crystals with that warning, the HSE06 gaps were within 0.1 eV of VASP's. Its effect on the slabs is untested.", "warnings": ["Nothing tests how far the two crystals would react in time, or whether this interface could be grown. Other faces, endings or oxygen contents can give very different values."], "caution": "Some of these results are doubtful; see the notes after them.", "substrate": {"formula": "AlF3", "space_group": "R-3c", "lattice_lengths_A": [4.795, 4.795, 12.48], "face": "(11-20)", "cells_in_the_ending": 1, "outer_planes_before_relaxing": "F₂, F at 0.5 Å, Al₂ at 1.0 Å, F at 1.4 Å", "on_the_relaxed_bare_face": "each element's outermost atom lies at a depth of 0.0 Å for F and 1.4 Å for Al", "hse06_gap_eV": 10.75, "r2scan_rvv10_gap_without_spin_orbit_coupling_eV": 9.23, "spin_orbit_coupling_included": false, "bare_ionisation_energy_eV": null, "bare_electron_affinity_eV": null}, "film": {"formula": "CdSnAs2", "space_group": "I-42d", "lattice_lengths_A": [6.121, 6.121, 11.989], "face": "(110)", "cells_in_the_ending": 1, "outer_planes_before_relaxing": "CdSnAs₂, CdSnAs₂ at 2.2 Å", "on_the_relaxed_bare_face": "each element's outermost atom lies at a depth of 0.0 Å for As, 0.9 Å for Cd and 0.9 Å for Sn", "note": "The lattice lengths are the unstrained crystal's, and the bare levels the strained film's.", "hse06_gap_eV": 0.18, "r2scan_rvv10_gap_without_spin_orbit_coupling_eV": 0.05, "spin_orbit_coupling_included": true, "bare_ionisation_energy_eV": 5.08, "bare_electron_affinity_eV": 4.9}, "fit": "2 cells of CdSnAs₂(110) on 3 of AlF₃(11-20), with [1-10] along [1-102], in 103.6 Å² and 280 atoms; the film is strained by +2.3% and −2.4% in the plane and +0.4% along its normal", "values": {"valence_offset_eV": 7.1, "conduction_offset_eV": -3.47, "work_of_separation_J_per_m2": 0.47, "shortest_distance_across_A": 2.14, "interface_dipole_eV": null, "alignment": "straddling (type I), with the lower conduction edge in CdSnAs₂ and the higher valence edge in CdSnAs₂"}, "standard_errors": {"work_of_separation_J_per_m2": 0.01, "valence_offset_eV": 0.01, "conduction_offset_eV": 0.01, "interface_dipole_eV": null, "shortest_distance_across_A": 0.08}, "definitions": {"valence_offset_eV": "The film's valence edge less the substrate's.", "conduction_offset_eV": "The film's conduction edge less the substrate's.", "work_of_separation_J_per_m2": "The energy to part the interface into two relaxed slabs, with the film still strained.", "shortest_distance_across_A": "The shortest distance between an atom of the substrate and one of the film.", "interface_dipole_eV": "How far joining raises the film's levels against the substrate's, from where a common vacuum level puts them.", "standard_errors": "Rough allowances for tied endings, a field in a slab, charge in r²SCAN's bands or a semimetal's gap on the k-mesh. They aren't statistical, and leave out the method's own error."}, "search": ["the learned potential PET-MAD, with D3's dispersion, relaxed 32 placings in its first search and 32 more in its further one, and has a work of separation of 0.47 J/m² for the reported placing", "AlF₃ ends, before relaxing and in one cell of its face, in F₂, F at 0.5 Å, Al₂ at 1.0 Å, F at 1.4 Å", "CdSnAs₂ ends, before relaxing and in one cell of its face, in CdSnAs₂, CdSnAs₂ at 2.2 Å"], "other_endings": null, "bonding": "shortest distance across 2.14 Å (Sn–F, the film's atom first); contacts within 1.17 times their covalent radii and 0.7 Å of both atoms' shortest: Sn–F 1.0 per nm² at 2.14 Å, As–Al 1.9 per nm² at 2.63–2.68 Å", "structure": {"cell_A": [[5.392, 6.914, 0.0], [-9.598, 6.914, 0.0], [0.0, 0.0, 57.6]], "symbols": "F F F Al Al F F F F F F Al Al F F F F F F Al Al F F F F F F Al Al F F F F F F Al Al F F F F F F Al Al F F F F F F Al Al F F F F F F Al Al F F F F F F Al Al F F F F F F Al Al F F F F F F Al Al F F F F F F Al Al F F F F F F Al Al F F F F F F Al Al F F F F F F Al Al F F F F F F Al Al F F F F F F Al Al F F F F F F Al Al F F F F F F Al Al F F F F F F Al Al F F F F F F Al Al F F F F F F Al Al F F F F F F Al Al F F F F F F Al Al F F F As Cd Sn As As Cd Sn As As Cd Sn As As Cd Sn As As Cd Sn As As Cd Sn As As Cd Sn As As Cd Sn As As Cd Sn As As Cd Sn As As Cd Sn As As Cd Sn As As Cd Sn As As Cd Sn As As Cd Sn As As Cd Sn As As Cd Sn As As Cd Sn As As Cd Sn As As Cd Sn As As Cd Sn As As Cd Sn As", "substrate_atoms": 192, "positions_from_the_learned_potential_A": [[-1.37, 9.85, 7.27], [-2.99, 7.42, 7.45], [-7.17, 5.19, 8.31], [-2.15, 6.93, 8.79], [-1.87, 10.36, 8.75], [-1.96, 8.64, 9.4], [-3.42, 10.67, 9.57], [-5.57, 6.61, 9.57], [-8.14, 6.53, 10.19], [-0.84, 10.73, 10.13], [0.51, 8.64, 10.63], [-4.78, 3.45, 11.09], [0.37, 6.92, 11.1], [-4.71, 5.18, 11.57], [-1.12, 7.25, 12.04], [-2.89, 10.03, 12.04], [-0.41, 10.02, 12.54], [-3.61, 7.25, 12.56], [-7.2, 5.19, 13.02], [-2.1, 6.91, 13.5], [-1.91, 10.37, 13.5], [-2.0, 8.64, 13.99], [-3.39, 10.72, 14.46], [-5.62, 6.56, 14.46], [-8.12, 6.56, 14.95], [-0.89, 10.72, 14.95], [0.49, 8.64, 15.42], [-4.8, 3.46, 15.9], [0.4, 6.91, 15.9], [-4.7, 5.19, 16.39], [-1.09, 7.26, 16.86], [-2.92, 10.02, 16.86], [-0.42, 10.02, 17.34], [-3.58, 7.26, 17.34], [-7.2, 5.19, 17.82], [-2.1, 6.91, 18.3], [-1.91, 10.37, 18.3], [-2.0, 8.64, 18.78], [-3.39, 10.72, 19.26], [-5.62, 6.56, 19.26], [-8.12, 6.56, 19.74], [-0.89, 10.72, 19.74], [0.49, 8.64, 20.21], [-4.8, 3.46, 20.7], [0.4, 6.91, 20.7], [-4.69, 5.18, 21.21], [-1.08, 7.28, 21.68], [-2.91, 10.05, 21.71], [-0.4, 10.03, 22.17], [-3.6, 7.28, 22.19], [-1.81, 12.1, 22.72], [-2.1, 6.94, 23.1], [-1.84, 10.37, 23.15], [-1.97, 8.65, 23.61], [-3.32, 10.69, 24.12], [-5.69, 6.55, 24.14], [-8.15, 6.62, 24.69], [-0.84, 10.68, 24.68], [0.36, 8.59, 25.14], [-4.38, 10.39, 25.48], [-4.62, 6.88, 25.46], [-4.46, 12.1, 25.9], [1.18, 7.15, 26.98], [-3.36, 10.05, 26.79], [-6.37, 9.85, 7.27], [-7.99, 7.42, 7.45], [2.83, 5.19, 8.31], [-7.15, 6.93, 8.79], [-6.87, 10.36, 8.75], [-6.95, 8.64, 9.4], [1.18, 3.76, 9.57], [4.42, 6.61, 9.57], [1.86, 6.53, 10.19], [-5.83, 10.73, 10.13], [-4.49, 8.64, 10.63], [-4.38, 10.36, 11.09], [-4.62, 6.92, 11.1], [-4.31, 12.09, 11.57], [-6.11, 7.25, 12.04], [1.71, 3.12, 12.04], [-5.41, 10.02, 12.54], [-8.61, 7.25, 12.56], [2.8, 5.19, 13.02], [-7.1, 6.91, 13.5], [2.7, 3.46, 13.5], [-7.0, 8.64, 13.99], [1.21, 3.81, 14.46], [4.38, 6.56, 14.46], [1.88, 6.56, 14.95], [-5.89, 10.72, 14.95], [-4.5, 8.64, 15.42], [-4.4, 10.37, 15.9], [-4.6, 6.91, 15.9], [-4.3, 12.1, 16.39], [-6.08, 7.26, 16.86], [1.68, 3.11, 16.86], [-5.42, 10.02, 17.34], [-8.58, 7.26, 17.34], [2.8, 5.19, 17.82], [-7.1, 6.91, 18.3], [2.7, 3.46, 18.3], [-7.0, 8.64, 18.78], [1.21, 3.81, 19.26], [4.38, 6.56, 19.26], [1.88, 6.56, 19.74], [-5.89, 10.72, 19.74], [-4.5, 8.64, 20.21], [-4.4, 10.37, 20.7], [-4.6, 6.91, 20.7], [-4.32, 12.1, 21.21], [-6.09, 7.23, 21.72], [1.65, 3.1, 21.72], [-5.42, 10.0, 22.16], [-8.61, 7.26, 22.17], [2.81, 5.16, 22.62], [-7.17, 6.92, 23.15], [-6.91, 10.36, 23.12], [-7.01, 8.64, 23.62], [1.28, 3.8, 24.24], [4.46, 6.62, 23.93], [1.98, 6.5, 24.49], [-5.88, 10.65, 24.57], [-4.55, 8.63, 25.13], [0.04, 3.49, 25.53], [5.2, 6.96, 25.55], [0.22, 5.22, 25.95], [-5.55, 7.17, 26.89], [-0.51, 3.22, 27.12], [-1.77, 2.94, 7.27], [2.01, 7.42, 7.45], [-2.17, 5.19, 8.31], [2.84, 6.93, 8.79], [-2.27, 3.44, 8.75], [-2.35, 1.73, 9.4], [-3.82, 3.76, 9.57], [-0.57, 6.61, 9.57], [-3.14, 6.53, 10.19], [-1.23, 3.81, 10.13], [0.11, 1.72, 10.63], [0.22, 3.45, 11.09], [5.37, 6.92, 11.1], [0.29, 5.18, 11.57], [3.88, 7.25, 12.04], [-3.29, 3.12, 12.04], [-0.81, 3.11, 12.54], [1.39, 7.25, 12.56], [-2.2, 5.19, 13.02], [2.89, 6.91, 13.5], [-2.3, 3.46, 13.5], [-2.4, 1.73, 13.99], [-3.78, 3.81, 14.46], [-0.62, 6.56, 14.46], [-3.12, 6.56, 14.95], [-1.28, 3.81, 14.95], [0.1, 1.73, 15.42], [0.2, 3.46, 15.9], [-0.0, 0.0, 15.9], [0.3, 5.19, 16.39], [3.91, 7.26, 16.86], [-3.32, 3.11, 16.86], [-0.82, 3.11, 17.34], [1.41, 7.26, 17.34], [-2.2, 5.19, 17.82], [2.89, 6.91, 18.3], [-2.3, 3.46, 18.3], [-2.4, 1.73, 18.78], [-3.78, 3.81, 19.26], [-0.62, 6.56, 19.26], [-3.12, 6.56, 19.74], [-1.28, 3.81, 19.74], [0.1, 1.73, 20.21], [0.2, 3.46, 20.7], [-0.0, 0.0, 20.7], [0.29, 5.19, 21.21], [3.88, 7.29, 21.59], [-3.29, 3.09, 21.6], [-0.82, 3.11, 22.15], [1.4, 7.25, 22.16], [-2.22, 5.21, 22.64], [2.94, 6.92, 23.03], [-2.33, 3.45, 23.05], [2.98, 8.64, 23.56], [-3.86, 3.8, 23.92], [-0.63, 6.58, 24.13], [-3.07, 6.68, 24.64], [-1.31, 3.82, 24.49], [0.26, 1.77, 25.19], [-4.62, 3.42, 25.53], [0.58, 6.86, 25.39], [-4.48, 5.19, 25.94], [3.73, 7.33, 26.28], [-3.06, 3.02, 26.13], [-4.65, 3.52, 50.33], [0.36, 7.97, 49.48], [-4.54, 11.28, 49.49], [-2.05, 6.88, 50.06], [-2.86, 10.29, 47.78], [-5.67, 4.14, 47.93], [-3.09, 7.68, 47.8], [1.92, 6.78, 47.73], [-1.85, 6.82, 45.63], [-4.13, 11.09, 45.58], [0.66, 7.63, 45.6], [-4.56, 3.33, 45.62], [1.89, 6.78, 43.47], [-3.07, 7.63, 43.44], [-5.76, 4.18, 43.43], [-2.87, 10.27, 43.42], [-4.52, 3.35, 41.29], [0.68, 7.63, 41.27], [-4.11, 11.09, 41.28], [-1.85, 6.78, 41.25], [-2.9, 10.24, 39.12], [-5.76, 4.17, 39.1], [-3.06, 7.64, 39.09], [1.93, 6.81, 39.08], [-1.82, 6.81, 36.94], [-4.12, 11.08, 36.93], [0.68, 7.64, 36.93], [-4.55, 3.32, 36.9], [1.89, 6.78, 34.78], [-3.07, 7.63, 34.75], [-5.76, 4.18, 34.75], [-2.87, 10.27, 34.73], [-4.5, 3.37, 32.58], [0.72, 7.65, 32.6], [-4.18, 11.11, 32.63], [-1.79, 6.78, 32.6], [-2.87, 10.2, 30.6], [-5.82, 4.28, 30.46], [-3.04, 7.59, 30.44], [1.98, 6.78, 30.44], [-2.02, 6.78, 28.2], [-2.49, 4.05, 28.39], [0.29, 7.86, 28.79], [0.32, 10.32, 28.15], [-6.76, 10.43, 50.33], [-7.13, 7.97, 49.48], [-2.43, 4.36, 49.49], [-9.55, 6.88, 50.06], [-0.75, 3.37, 47.78], [1.82, 4.14, 47.93], [-0.99, 0.77, 47.8], [-5.58, 6.78, 47.73], [-9.35, 6.82, 45.63], [-2.03, 4.18, 45.58], [-6.83, 7.63, 45.6], [-6.67, 10.24, 45.62], [-5.6, 6.78, 43.47], [-0.96, 0.71, 43.44], [1.74, 4.18, 43.43], [-0.77, 3.35, 43.42], [-6.62, 10.27, 41.29], [-6.81, 7.63, 41.27], [-2.01, 4.18, 41.28], [-9.35, 6.78, 41.25], [-0.8, 3.32, 39.12], [1.73, 4.17, 39.1], [-0.96, 0.72, 39.09], [-5.57, 6.81, 39.08], [-9.31, 6.81, 36.94], [-2.02, 4.17, 36.93], [-6.81, 7.64, 36.93], [-6.65, 10.24, 36.9], [-5.6, 6.78, 34.78], [-0.96, 0.71, 34.75], [1.74, 4.18, 34.75], [-0.77, 3.35, 34.73], [-6.7, 10.3, 32.53], [-6.92, 7.68, 32.68], [-1.97, 4.17, 32.56], [-9.42, 6.81, 32.5], [-0.8, 3.38, 30.35], [1.78, 4.16, 30.16], [-0.9, 0.78, 30.24], [-5.54, 6.87, 30.57], [-9.04, 6.83, 28.19], [-4.31, 11.18, 28.71], [-6.78, 8.05, 28.64], [-6.7, 10.44, 27.82]], "relaxed_positions_A": [[-1.37, 9.85, 7.27], [-2.99, 7.42, 7.45], [-7.17, 5.19, 8.31], [-2.15, 6.93, 8.79], [-1.87, 10.36, 8.75], [-1.96, 8.64, 9.4], [-3.42, 10.67, 9.57], [-5.57, 6.61, 9.57], [-8.14, 6.53, 10.19], [-0.84, 10.73, 10.13], [0.51, 8.64, 10.63], [-4.78, 3.45, 11.09], [0.37, 6.92, 11.1], [-4.71, 5.18, 11.57], [-1.12, 7.25, 12.04], [-2.89, 10.03, 12.04], [-0.41, 10.02, 12.54], [-3.61, 7.25, 12.56], [-7.2, 5.19, 13.02], [-2.1, 6.91, 13.5], [-1.91, 10.37, 13.5], [-2.0, 8.64, 13.99], [-3.39, 10.72, 14.46], [-5.62, 6.56, 14.46], [-8.12, 6.56, 14.95], [-0.89, 10.72, 14.95], [0.49, 8.64, 15.42], [-4.8, 3.46, 15.9], [0.4, 6.91, 15.9], [-4.7, 5.19, 16.39], [-1.09, 7.26, 16.86], [-2.92, 10.02, 16.86], [-0.42, 10.02, 17.34], [-3.58, 7.26, 17.34], [-7.2, 5.19, 17.82], [-2.1, 6.91, 18.3], [-1.91, 10.37, 18.3], [-2.0, 8.64, 18.78], [-3.39, 10.72, 19.26], [-5.62, 6.56, 19.26], [-8.12, 6.56, 19.74], [-0.89, 10.72, 19.74], [0.49, 8.64, 20.21], [-4.8, 3.46, 20.7], [0.4, 6.91, 20.7], [-4.68, 5.18, 21.18], [-1.08, 7.26, 21.66], [-2.92, 10.05, 21.7], [-0.41, 10.04, 22.15], [-3.59, 7.28, 22.16], [-1.81, 12.1, 22.71], [-2.1, 6.93, 23.09], [-1.85, 10.37, 23.16], [-1.98, 8.64, 23.58], [-3.32, 10.68, 24.12], [-5.69, 6.57, 24.14], [-8.15, 6.63, 24.67], [-0.84, 10.68, 24.66], [0.37, 8.58, 25.1], [-4.38, 10.39, 25.49], [-4.61, 6.88, 25.47], [-4.47, 12.11, 25.86], [1.18, 7.16, 26.97], [-3.35, 10.07, 26.79], [-6.37, 9.85, 7.27], [-7.99, 7.42, 7.45], [2.83, 5.19, 8.31], [-7.15, 6.93, 8.79], [-6.87, 10.36, 8.75], [-6.95, 8.64, 9.4], [1.18, 3.76, 9.57], [4.42, 6.61, 9.57], [1.86, 6.53, 10.19], [-5.83, 10.73, 10.13], [-4.49, 8.64, 10.63], [-4.38, 10.36, 11.09], [-4.62, 6.92, 11.1], [-4.31, 12.09, 11.57], [-6.11, 7.25, 12.04], [1.71, 3.12, 12.04], [-5.41, 10.02, 12.54], [-8.61, 7.25, 12.56], [2.8, 5.19, 13.02], [-7.1, 6.91, 13.5], [2.7, 3.46, 13.5], [-7.0, 8.64, 13.99], [1.21, 3.81, 14.46], [4.38, 6.56, 14.46], [1.88, 6.56, 14.95], [-5.89, 10.72, 14.95], [-4.5, 8.64, 15.42], [-4.4, 10.37, 15.9], [-4.6, 6.91, 15.9], [-4.3, 12.1, 16.39], [-6.08, 7.26, 16.86], [1.68, 3.11, 16.86], [-5.42, 10.02, 17.34], [-8.58, 7.26, 17.34], [2.8, 5.19, 17.82], [-7.1, 6.91, 18.3], [2.7, 3.46, 18.3], [-7.0, 8.64, 18.78], [1.21, 3.81, 19.26], [4.38, 6.56, 19.26], [1.88, 6.56, 19.74], [-5.89, 10.72, 19.74], [-4.5, 8.64, 20.21], [-4.4, 10.37, 20.7], [-4.6, 6.91, 20.7], [-4.32, 12.1, 21.19], [-6.09, 7.22, 21.71], [1.65, 3.11, 21.7], [-5.43, 10.0, 22.14], [-8.59, 7.26, 22.15], [2.81, 5.17, 22.6], [-7.17, 6.92, 23.17], [-6.91, 10.36, 23.12], [-7.01, 8.64, 23.59], [1.27, 3.8, 24.22], [4.46, 6.63, 23.92], [1.96, 6.49, 24.46], [-5.87, 10.64, 24.55], [-4.54, 8.62, 25.14], [0.04, 3.49, 25.54], [5.2, 6.97, 25.57], [0.21, 5.23, 25.93], [-5.57, 7.14, 26.88], [-0.52, 3.2, 27.1], [-1.77, 2.94, 7.27], [2.01, 7.42, 7.45], [-2.17, 5.19, 8.31], [2.84, 6.93, 8.79], [-2.27, 3.44, 8.75], [-2.35, 1.73, 9.4], [-3.82, 3.76, 9.57], [-0.57, 6.61, 9.57], [-3.14, 6.53, 10.19], [-1.23, 3.81, 10.13], [0.11, 1.72, 10.63], [0.22, 3.45, 11.09], [5.37, 6.92, 11.1], [0.29, 5.18, 11.57], [3.88, 7.25, 12.04], [-3.29, 3.12, 12.04], [-0.81, 3.11, 12.54], [1.39, 7.25, 12.56], [-2.2, 5.19, 13.02], [2.89, 6.91, 13.5], [-2.3, 3.46, 13.5], [-2.4, 1.73, 13.99], [-3.78, 3.81, 14.46], [-0.62, 6.56, 14.46], [-3.12, 6.56, 14.95], [-1.28, 3.81, 14.95], [0.1, 1.73, 15.42], [0.2, 3.46, 15.9], [0.0, 0.0, 15.9], [0.3, 5.19, 16.39], [3.91, 7.26, 16.86], [-3.32, 3.11, 16.86], [-0.82, 3.11, 17.34], [1.41, 7.26, 17.34], [-2.2, 5.19, 17.82], [2.89, 6.91, 18.3], [-2.3, 3.46, 18.3], [-2.4, 1.73, 18.78], [-3.78, 3.81, 19.26], [-0.62, 6.56, 19.26], [-3.12, 6.56, 19.74], [-1.28, 3.81, 19.74], [0.1, 1.73, 20.21], [0.2, 3.46, 20.7], [0.0, 0.0, 20.7], [0.3, 5.19, 21.18], [3.88, 7.29, 21.57], [-3.29, 3.1, 21.59], [-0.82, 3.12, 22.13], [1.41, 7.24, 22.14], [-2.22, 5.21, 22.62], [2.95, 6.92, 23.04], [-2.33, 3.45, 23.06], [2.98, 8.64, 23.54], [-3.86, 3.78, 23.91], [-0.64, 6.58, 24.1], [-3.08, 6.68, 24.6], [-1.3, 3.82, 24.48], [0.24, 1.78, 25.16], [-4.63, 3.41, 25.54], [0.57, 6.86, 25.38], [-4.47, 5.19, 25.9], [3.69, 7.35, 26.21], [-3.05, 3.01, 26.09], [-4.67, 3.53, 50.29], [0.34, 7.98, 49.44], [-4.55, 11.29, 49.45], [-2.07, 6.9, 50.02], [-2.87, 10.3, 47.74], [-5.69, 4.15, 47.89], [-3.11, 7.69, 47.76], [1.9, 6.8, 47.69], [-1.87, 6.83, 45.59], [-4.15, 11.11, 45.54], [0.65, 7.64, 45.56], [-4.58, 3.34, 45.58], [1.88, 6.79, 43.42], [-3.09, 7.64, 43.4], [-5.78, 4.19, 43.39], [-2.89, 10.28, 43.38], [-4.53, 3.36, 41.25], [0.66, 7.64, 41.23], [-4.13, 11.11, 41.24], [-1.87, 6.79, 41.2], [-2.92, 10.25, 39.08], [-5.78, 4.18, 39.06], [-3.08, 7.65, 39.05], [1.91, 6.82, 39.04], [-1.84, 6.82, 36.9], [-4.14, 11.1, 36.88], [0.67, 7.65, 36.89], [-4.57, 3.34, 36.86], [1.88, 6.79, 34.74], [-3.09, 7.64, 34.71], [-5.78, 4.19, 34.71], [-2.89, 10.28, 34.69], [-4.52, 3.38, 32.54], [0.68, 7.65, 32.57], [-4.21, 11.1, 32.6], [-1.84, 6.77, 32.53], [-2.92, 10.2, 30.55], [-5.88, 4.3, 30.44], [-3.08, 7.6, 30.37], [1.95, 6.77, 30.4], [-2.07, 6.76, 28.11], [-2.57, 4.06, 28.38], [0.25, 7.85, 28.77], [0.26, 10.3, 28.12], [-6.78, 10.44, 50.29], [-7.15, 7.98, 49.44], [-2.45, 4.38, 49.45], [-9.56, 6.9, 50.02], [-0.77, 3.39, 47.74], [1.81, 4.15, 47.89], [-1.0, 0.78, 47.76], [-5.6, 6.8, 47.69], [-9.36, 6.83, 45.59], [-2.05, 4.19, 45.54], [-6.85, 7.64, 45.56], [-6.69, 10.25, 45.58], [-5.62, 6.79, 43.42], [-0.98, 0.73, 43.4], [1.72, 4.19, 43.39], [-0.79, 3.36, 43.38], [-6.64, 10.28, 41.25], [-6.83, 7.64, 41.23], [-2.03, 4.19, 41.24], [-9.37, 6.79, 41.2], [-0.82, 3.34, 39.08], [1.71, 4.18, 39.06], [-0.98, 0.74, 39.05], [-5.59, 6.82, 39.04], [-9.33, 6.82, 36.9], [-2.03, 4.18, 36.88], [-6.83, 7.65, 36.89], [-6.67, 10.25, 36.86], [-5.62, 6.79, 34.74], [-0.98, 0.73, 34.71], [1.72, 4.19, 34.71], [-0.79, 3.36, 34.69], [-6.73, 10.32, 32.49], [-6.97, 7.7, 32.66], [-1.99, 4.17, 32.53], [-9.46, 6.8, 32.43], [-0.84, 3.4, 30.3], [1.74, 4.15, 30.1], [-0.94, 0.8, 30.18], [-5.58, 6.89, 30.54], [-9.05, 6.83, 28.15], [-4.38, 11.19, 28.68], [-6.8, 8.03, 28.6], [-6.74, 10.42, 27.75]], "largest_force_eV_per_A": 0.111}, "notes_on_the_results": {"warnings": ["r²SCAN all but closes CdSnAs₂'s gap, so its edges are less sure.", "The joined cell has rearranged, moving an atom of F in AlF₃ by 2.3 Å, and another search could end elsewhere.", "Another arrangement ties with the reported one, so its values could have come first.", "The comparison with measurements was made on an earlier build than this pair's runs, and wasn't repeated on theirs.", "The comparison with measurements had no search of the whole zone, and took every spin–orbit shift from r²SCAN, so it doesn't test how the edges of CdSnAs₂ are found here."], "why_null": "Values of bare_ionisation_energy_eV, bare_electron_affinity_eV, interface_dipole_eV and other_endings that aren't known to be sound are left out."}, "run_times": ["structure search with the learned potential PET-MAD and D3 (280 atoms): 1,447 s on 16 vCPUs (AMD EPYC).", "r²SCAN+rVV10 potentials and edges of a bulk crystal in our DFT code, 2 runs (8 atoms): 7 to 9 s each on 16 vCPUs (AMD EPYC).", "HSE06 band edges of a bulk crystal in our DFT code, 2 runs (8 atoms): 10 to 13 s each on 16 vCPUs (AMD EPYC, Intel Xeon).", "r²SCAN+rVV10 relaxation of a slab in our DFT code, 3 runs (88 to 280 atoms): 194 to 1,565 s each on 16 vCPUs (AMD EPYC).", "r²SCAN+rVV10 single point of a slab in our DFT code (280 atoms): 421 s on 60 vCPUs (AMD EPYC).", "r²SCAN+rVV10 single point of a slab in our DFT code, 2 runs (88 to 192 atoms): 90 to 110 s each on 16 vCPUs (AMD EPYC).", "structure search with the learned potential PET-MAD and D3 (280 atoms): 1,684 s on 16 vCPUs (AMD EPYC).", "r²SCAN+rVV10 single point of a slab in our DFT code, 2 runs (280 atoms): 343 to 364 s each on 32 vCPUs (Intel Xeon).", "r²SCAN+rVV10 single point of a slab in our DFT code, 3 runs (88 to 192 atoms): 71 to 249 s each on 16 vCPUs (AMD EPYC, Intel Xeon).", "potentials and band edges of a bulk crystal in our DFT code, in r²SCAN+rVV10, 2 runs (8 atoms): 7 to 8 s each on 16 vCPUs (Intel Xeon).", "r²SCAN+rVV10 relaxation of a slab in our DFT code (280 atoms): 1,035 s on 32 vCPUs (Intel Xeon).", "r²SCAN+rVV10 relaxation of a slab in our DFT code (88 atoms): 185 s on 16 vCPUs (Intel Xeon).", "HSE06 band edges of AlF₃, at listed points and over the zone, in our DFT code (8 atoms): 11 s on 16 vCPUs (AMD EPYC).", "HSE06 band edges of CdSnAs₂, at listed points and over the zone, in our DFT code (8 atoms): 20 s on 16 vCPUs (Intel Xeon).", "HSE06 band edges of CdSnAs₂ over the zone, without and with spin–orbit coupling, each started from r²SCAN, in our DFT code (8 atoms): 168 s on 16 vCPUs (Intel Xeon)."]}